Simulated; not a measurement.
{"series": "Single impacts of an atom at 5 eV on bare TiN(100), along the normal, aimed at a point 0.1 Å from the highest Ti atom", "what_changes": "the projectile", "about": "These values are gathered from the members' own records, and the series may have further members that aren't given here. A pair of members is compared in the methods that have both. The methods disagree on it if two put it in opposite orders, each by more than any stated margin, and it's otherwise too close to tell if one is within that margin. Signs are counted likewise. A percentage is null where the mean size is within the margin. Agreement between methods doesn't show that they're right.", "quantities": [{"quantity": "the share of its energy that the projectile takes away, in %", "methods_and_checks": ["Each value is from one trajectory of a neutral atom into a slab at rest, by Born–Oppenheimer dynamics in VASP in the functional that is named. It hasn't been checked against measurements. The periodic cells are small, which can change what leaves and the damage. Such cells were tested against much larger ones with Ar, on a learned potential. Where either cell lost an atom off its top, both lost as many in about 70%. The counts of broken bonds differed by 28% of their mean. Bonds are judged by distance."], "members": [{"member": "H", "note": "In r²SCAN: The H is reflected, and keeps 4.67 eV (93.5% of its energy). Nothing else leaves within 75 fs. No bond is left broken or new. The share leaves out the H's loss to the metal's electrons, which may well be the larger. Its own record lists a doubt.", "r²SCAN": 93.5}, {"member": "O", "note": "In r²SCAN: The O is reflected, and keeps 2.59 eV (51.9% of its energy). Nothing else leaves within 104 fs. No bond is left broken or new. Its own record lists a doubt.", "r²SCAN": 51.9}, {"member": "F", "note": "In r²SCAN: The F is reflected, and keeps 0.68 eV (13.6% of its energy). Nothing else leaves within 150 fs. No bond is left broken or new. Its own record lists a doubt.", "r²SCAN": 13.6}, {"member": "Cl", "note": "In r²SCAN: The Cl stays, and once relaxed lies 2.4 Å above the host's top, bonded to 1 Ti (2.38 Å). Nothing leaves within 379 fs. Once relaxed, the slab's remaining atoms are within 0.3 Å of their places, and no bond between them is broken or new. Its own record lists a doubt.", "r²SCAN": 0.0}]}, {"quantity": "the projectile's greatest depth beneath the host's highest atom, in Å", "methods_and_checks": ["Each value is from one trajectory of a neutral atom into a slab at rest, by Born–Oppenheimer dynamics in VASP in the functional that is named. It hasn't been checked against measurements."], "members": [{"member": "H", "note": "Its own record lists a doubt.", "r²SCAN": -0.86}, {"member": "O", "note": "Its own record lists a doubt.", "r²SCAN": -1.18}, {"member": "F", "note": "Its own record lists a doubt.", "r²SCAN": -1.17}, {"member": "Cl", "note": "Its own record lists a doubt.", "r²SCAN": -1.52}]}, {"quantity": "the greatest kinetic energy of any of the slab's atoms, in eV", "methods_and_checks": ["Each value is from one trajectory of a neutral atom into a slab at rest, by Born–Oppenheimer dynamics in VASP in the functional that is named. It hasn't been checked against measurements."], "members": [{"member": "H", "note": "Its own record lists a doubt.", "r²SCAN": 0.19}, {"member": "O", "note": "Its own record lists a doubt.", "r²SCAN": 2.97}, {"member": "F", "note": "Its own record lists a doubt.", "r²SCAN": 4.68}, {"member": "Cl", "note": "Its own record lists a doubt.", "r²SCAN": 4.6}]}, {"quantity": "the potential energy at the step with the greatest force on the projectile, in eV", "methods_and_checks": ["Single points in VASP on structures from one r²SCAN trajectory for each member, counted from the slab at rest and the projectile far away. All the methods share those structures, and what an impact leaves is partly chance, so their agreement doesn't make a jump between members a trend. No such energy has been checked against a measurement."], "members": [{"member": "H", "note": "Its own record lists a doubt.", "r²SCAN": 4.87, "r²SCAN+rVV10": 4.86, "PBEsol": 4.9, "RPBE": 5.17}, {"member": "O", "note": "Its own record lists a doubt.", "r²SCAN": 4.37, "r²SCAN+rVV10": 4.3, "PBEsol": 4.03, "RPBE": 5.17}, {"member": "F", "note": "Its own record lists a doubt.", "r²SCAN": 3.87, "r²SCAN+rVV10": 3.77, "PBEsol": 3.46, "RPBE": 4.6}, {"member": "Cl", "note": "Its own record lists a doubt.", "r²SCAN": 3.19, "r²SCAN+rVV10": 3.01, "PBEsol": 2.79, "RPBE": 3.94}], "agreement": {"margin": 0.2, "all methods": {"on_each_member's_sign": {"agree": 4, "disagree": 0}, "on_each_pair's_order": {"agree": 5, "disagree": 0, "too_close_to_tell": 1}}, "r²SCAN+rVV10 against r²SCAN": {"on_each_member's_sign": {"agree": 4, "disagree": 0}, "on_each_pair's_order": {"agree": 6, "disagree": 0}, "mean_difference": -0.09, "mean_absolute_difference_as_percent_of_the_mean_size": 2.2, "mean_absolute_difference_in_changes_between_members_as_percent_of_their_mean_size": 9.7}, "PBEsol against r²SCAN": {"on_each_member's_sign": {"agree": 4, "disagree": 0}, "on_each_pair's_order": {"agree": 6, "disagree": 0}, "mean_difference": -0.28, "mean_absolute_difference_as_percent_of_the_mean_size": 7.2, "mean_absolute_difference_in_changes_between_members_as_percent_of_their_mean_size": 24.9}, "RPBE against r²SCAN": {"on_each_member's_sign": {"agree": 4, "disagree": 0}, "on_each_pair's_order": {"agree": 5, "disagree": 0, "too_close_to_tell": 1}, "mean_difference": 0.645, "mean_absolute_difference_as_percent_of_the_mean_size": 15.8, "mean_absolute_difference_in_changes_between_members_as_percent_of_their_mean_size": 27.4}}}]}